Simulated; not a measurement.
{"formula": "Gd6IrO12", "space_group": "R-3", "property": "altermagnetism and spin splitting", "method": {"name": "r²SCAN", "program": "dft", "known_error": "Its classing of a given order agreed with a second analysis for all 137 antiferromagnets in our tests, so it is as sure as the calculated order and structure."}, "notes": ["The values leave out spin–orbit coupling.", "The remaining notes are on the crystal's structure and ground state.", "With spin–orbit coupling a gap in r²SCAN is usually too narrow, so it needn't be nearer the real one than the gap without.", "The magnetic orders were compared without spin–orbit coupling, which is strong on Ir, and can change which is lowest.", "r²SCAN can choose the wrong magnetic order, or give one to a crystal that really has none."], "caution": "The crystal's structure or ground state is in some doubt; see the notes after the results.", "structure": {"cell": {"a": 9.893, "c": 9.472}, "sites": [["Gd", "18f", 0.0446, 0.2557, 0.645], ["Ir", "3a", 0, 0, 0], ["O", "18f", 0.0345, 0.2248, 0.402], ["O", "18f", 0.0417, 0.1838, 0.8906]], "relaxed_in": "r²SCAN", "starting_structure": "a guess, made by putting other elements into another crystal's structure, and relaxing or resizing it with learned potentials"}, "values": {"is_altermagnet": false, "largest_spin_moment_within_a_sphere_μB": 6.83}, "ground_state": {"method": "r²SCAN", "program": "dft", "energy_above_hull_meV_per_atom": 0, "magnetic_order": "antiferromagnetic"}, "notes_on_the_results": {"notes": ["In the calculated order, Ir spins are opposed in all of the Ir–Ir pairs at 6.53 Å and in none at 8.51 Å. In the calculated order, Gd spins are opposed in all of the Gd–Gd pairs at 3.61 Å and in 2/5 at 3.65 Å. The real crystal's pattern can be another.", "It isn't an altermagnet, since a translation takes one spin's atoms to the other's, which makes the two spins' bands the same at every k-point. None of the orders that were searched is one.", "The remaining notes are on the crystal's structure and ground state.", "The ground state's band edges weren't searched for again with spin–orbit coupling, so its gap with that may be too wide.", "Without a U, the gap in r²SCAN of a compound with moments on an open d shell can be several times too narrow."]}}